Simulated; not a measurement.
{"material": "amorphous As₂₇Te₆₄.₂Se₈.₈", "family": "chalcogenide glasses", "design": {"Ge": 0, "As": 27, "Sb": 0, "Si": 0, "Ga": 0, "chalcogens": {"Te": 88, "Se": 12}}, "nominal_atomic_percent": {"As": 27, "Te": 64.24, "Se": 8.76}, "method": "One small cell of this glass, which a learned potential quenched from the melt. r²SCAN-D3 in the DFT code relaxed the atoms without spin, in a cell whose volume the potential had set, and HSE06 was run on the result. A gap lies between a cell's highest filled and lowest empty levels at Γ. The gap without tail states leaves about four orbitals per hundred atoms out of each band. The formation energy is from the elements' crystals, with no correction. The quench is many orders of magnitude faster than any real melt's, and the glass has no hydrogen or pores, so a deposited film may be denser or lighter. This composition may crystallise or unmix when it is really melted. In tests r²SCAN-D3 lowered the potential's resting cells by 20 to 75 meV/atom, so the potential's structures are approximate.", "check_against_measurements": "None of these values has been checked against measurements.", "atoms_in_the_cell": {"As": 22, "Se": 7, "Te": 52}, "shows_crystalline_order": false, "formation_energy_ev_per_atom": 0.101, "r2scan_gap_ev": 0.443, "r2scan_gap_without_tail_states_ev": 0.935, "hse06_gap_ev": 0.708, "hse06_gap_without_tail_states_ev": 1.257, "relaxation": {"converged": true, "steps": 20, "energy_change_ev": -3.043, "largest_force_left_ev_per_angstrom": 0.042}, "structure_from_the_learned_potential": {"cubic_cell_side_angstrom": 13.93, "positions_angstrom": {"As": [[0.333, 7.152, 7.678], [6.43, 1.494, 1.238], [3.094, 1.907, 13.065], [9.451, 0.588, 13.118], [3.564, 1.405, 9.534], [12.097, 4.336, 6.854], [7.821, 4.938, 2.986], [12.082, 8.908, 3.645], [4.883, 5.327, 5.055], [7.659, 8.594, 11.472], [1.631, 9.619, 4.784], [5.702, 5.049, 0.416], [4.359, 6.986, 6.836], [3.956, 10.138, 7.829], [7.212, 9.968, 9.397], [10.584, 11.364, 10.761], [10.511, 12.432, 4.029], [8.334, 2.461, 2.638], [9.325, 7.114, 10.356], [12.355, 5.307, 10.892], [5.53, 6.666, 10.091], [11.348, 3.211, 3.348]], "Se": [[9.905, 9.256, 2.685], [10.616, 6.329, 12.255], [3.914, 5.485, 8.714], [10.211, 2.881, 1.216], [7.586, 13.501, 0.313], [3.752, 0.104, 11.55], [7.934, 5.964, 0.775]], "Te": [[6.919, 7.423, 7.343], [13.758, 1.333, 5.218], [6.185, 2.776, 6.791], [13.754, 4.013, 2.561], [12.149, 10.888, 5.402], [0.503, 4.501, 8.089], [11.246, 12.728, 0.018], [4.275, 9.36, 4.58], [0.455, 1.065, 7.915], [4.444, 12.76, 7.827], [6.439, 2.92, 12.951], [3.657, 2.512, 2.977], [4.747, 10.223, 13.868], [0.371, 5.14, 12.661], [6.082, 2.246, 9.549], [4.048, 13.927, 5.299], [12.238, 13.715, 2.444], [10.276, 0.398, 5.883], [10.316, 3.167, 8.51], [1.405, 10.41, 7.291], [0.779, 1.009, 0.136], [4.347, 6.434, 12.514], [6.567, 12.239, 10.636], [9.401, 10.1, 12.743], [1.123, 7.924, 1.327], [10.29, 5.628, 3.702], [1.437, 12.278, 13.704], [11.684, 2.753, 10.962], [3.851, 10.262, 10.523], [1.96, 8.286, 11.014], [6.764, 11.931, 3.2], [7.653, 13.801, 6.542], [9.663, 10.321, 8.527], [3.53, 12.056, 1.668], [12.535, 12.975, 8.456], [0.956, 7.072, 5.112], [1.568, 13.261, 4.247], [2.786, 4.539, 1.267], [2.251, 3.349, 11.018], [7.733, 10.948, 5.632], [9.039, 13.632, 10.496], [2.716, 3.867, 5.239], [8.507, 8.254, 4.766], [4.397, 6.991, 3.028], [13.398, 10.097, 1.638], [11.661, 6.882, 7.37], [6.975, 9.742, 1.501], [13.427, 9.692, 10.939], [7.615, 5.07, 10.411], [12.773, 6.214, 1.147], [8.527, 4.121, 6.212], [0.282, 12.316, 10.637]]}}, "structure_relaxed_by_dft": {"cubic_cell_side_angstrom": 13.93, "positions_angstrom": {"As": [[13.753, 7.213, 7.861], [6.465, 1.861, 0.935], [3.265, 1.89, 13.106], [9.525, 1.03, 13.014], [3.519, 1.849, 9.452], [11.909, 4.078, 6.991], [7.83, 5.118, 2.873], [11.98, 8.955, 3.638], [4.907, 5.467, 5.266], [8.079, 8.533, 11.916], [1.336, 9.508, 4.922], [6.063, 5.235, 0.297], [4.362, 7.265, 6.904], [3.806, 10.247, 7.803], [7.279, 9.765, 9.863], [10.547, 11.61, 10.802], [10.397, 12.496, 3.925], [8.256, 2.658, 2.434], [9.588, 7.054, 10.627], [12.457, 5.156, 11.098], [5.679, 6.945, 10.181], [11.211, 2.99, 3.281]], "Se": [[9.918, 9.262, 2.462], [10.63, 5.916, 12.503], [4.086, 5.676, 8.852], [10.195, 2.95, 0.996], [7.693, 13.876, 0.216], [3.328, 0.172, 11.099], [8.184, 6.288, 0.786]], "Te": [[7.0, 7.678, 7.105], [0.066, 1.197, 5.232], [6.501, 2.313, 6.704], [13.657, 3.918, 3.023], [11.832, 10.885, 5.406], [0.269, 4.575, 8.205], [11.474, 13.249, 13.678], [3.981, 9.462, 4.53], [0.265, 1.169, 7.989], [4.443, 12.86, 7.782], [6.808, 3.252, 12.637], [4.013, 2.565, 3.214], [3.738, 9.703, 0.411], [0.391, 4.749, 12.969], [6.206, 2.1, 9.459], [4.125, 13.187, 5.078], [12.227, 13.73, 2.391], [10.33, 0.338, 5.89], [10.31, 2.991, 8.868], [1.256, 10.599, 7.318], [0.806, 1.283, 13.757], [4.636, 6.806, 12.665], [6.561, 12.087, 10.954], [9.821, 10.19, 12.888], [0.994, 7.947, 1.331], [10.297, 5.442, 3.781], [1.33, 12.525, 13.579], [12.094, 2.563, 10.937], [3.7, 10.08, 10.494], [1.856, 8.074, 10.481], [7.112, 11.831, 2.753], [7.686, 13.59, 6.325], [9.592, 10.302, 8.77], [3.286, 12.148, 1.665], [12.372, 13.14, 8.731], [1.188, 6.956, 5.651], [1.491, 13.015, 4.028], [3.075, 4.183, 1.137], [2.963, 3.746, 11.249], [7.258, 10.53, 5.31], [8.81, 13.623, 10.452], [2.859, 3.767, 5.411], [8.404, 8.182, 4.421], [4.043, 6.925, 3.258], [13.287, 10.1, 1.629], [11.278, 6.637, 7.056], [6.566, 9.868, 1.007], [13.601, 9.639, 11.37], [7.695, 5.271, 10.105], [12.806, 5.87, 1.171], [8.583, 3.982, 6.053], [0.447, 12.143, 10.541]]}}, "run_times": ["a learned potential's quench at 0.5 K/ps in LAMMPS, 4 melts to a run, 4 runs (400 atoms): 4,022 to 5,365 s each on 4 vCPUs (AMD EPYC, Intel Xeon).", "a learned potential's quench of 6 small cells in LAMMPS (81 atoms): 199 s on 4 vCPUs (AMD EPYC).", "r²SCAN-D3 relaxation, 6 runs (81 atoms): 356 to 1,059 s each on 16 vCPUs (AMD EPYC, Intel Xeon).", "r²SCAN-D3 single point, 6 runs (81 atoms): 9 to 55 s each on 16 vCPUs (AMD EPYC, Intel Xeon).", "HSE06 single point, 6 runs (81 atoms): 30 to 94 s each on 16 vCPUs (AMD EPYC, Intel Xeon)."]}